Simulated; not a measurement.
{"material": "I4/mmm NbGa₃(001) on P-3m1 HfS₂(0001)", "family": "metals on semiconductors and insulators", "design": {"substrate": "HfS2", "film": "NbGa3", "fit": 1}, "method": "One abrupt interface between two stoichiometric slabs in vacuum, at 0 K, with the film strained to the substrate. Indices are on the axes of each space group's standard setting. Each crystal was relaxed beforehand in r²SCAN+rVV10 in VASP. The learned potential PET-MAD ranked its faces and endings, and with D3 chose the arrangement, and but for magnetic metals and some other magnets set the film's thinning and inner displacements and each slab's far face, which DFT holds as they are. r²SCAN+rVV10 in our DFT code (PAW, 480 eV, dipole correction) relaxed up to 6 Å on each side of the interface, and the same atoms of each slab alone, for up to three pairs of endings. The values are those of the pair with the highest work of separation less the cost of its two cuts, which is the potential's less what the bare slabs gain in DFT. Band edges are those of the unstrained bulk crystals in HSE06, plus any spin–orbit shift from r²SCAN in VASP, lined up by the atoms' potentials in each slab's middle, and followed to the interface along any field there.", "check_against_measurements": {"summary": "The barriers were compared with published measurements on 249 pairs, whatever face was measured and with a pair's two barriers related by its measured gap, and were 0.45 eV off for electrons and 0.53 for holes (root mean square), with the largest misses on wide gaps. Their differences between two substrates under one metal beat predicting none, though for electrons only narrowly without the gaps of over 5 eV, but those between two metals on one substrate didn't: they were 0.44 eV off against 0.38, though 70% of those measured at 0.2 eV or more had the right sign. The works were compared with those of 62 pairs, mostly from liquid drops on ceramics or glass and then raised by 28% (the median by which the solid metals' calculated surface energies exceed their liquids' measured surface tensions), and were 0.76 J/m² too high on average, most of all on nitrides, SiC and diamond, and their differences were worse than predicting none (1.04 against 0.54 J/m²). The dipole is unchecked. Where two metals' barriers were calculated to differ by 0.65 eV or more, the measured difference was typically a third of that, so a ranking of metals is the calculation's, and may not hold in real contacts. The 25 electron barriers that were calculated at 0.6 eV or less, with 1.5 eV or more for holes, were 0.5 eV too low on average. About a fifth of the library was added after this comparison: most of its magnets, ordered alloys and semimetals, every crystal of over 24 atoms, and those with Pr, Nd or a noble gas. Eleven electron barriers with those metals, seven of them Cr's, were then 0.77 eV off, or 0.43 without Cr on BN, which was 2.2 eV too low. Three more were stopped unfinished.", "properties": {"electron barrier": {"bar": "missed, with an error in a change of substrate of 0.63 eV, against a bar of 0.40 and 1.31 for predicting no change", "least_change_taken_as_resolved": "0.65 eV"}, "hole barrier": {"bar": "missed, with an error in a change of substrate of 0.80 eV, against a bar of 0.40 and 1.71 for predicting no change", "least_change_taken_as_resolved": "0.8 eV"}}, "failed": {"a barrier's change between two metals on one substrate": "an error of 0.44 eV, against a bar of 0.40 and 0.38 for predicting no change", "work of separation": "an error in a change of 1.04 J/m², against a bar of 0.45 and 0.54 for predicting no change"}}, "known_limit": "Against measurements of liquid metals on crystals with a gap, this method's works of separation did worse than predicting no change. They are those of ideal, clean faces, and can be many times the measured ones, above all on diamond, SiC and nitrides.", "warnings": ["Nothing tests how far the two crystals would react in time, or whether this interface could be grown. Other faces, endings or oxygen contents can give very different values."], "caution": "Some of these results are doubtful; see the notes after them.", "substrate": {"formula": "HfS2", "space_group": "P-3m1", "lattice_lengths_A": [3.63, 3.63, 5.885], "face": "(0001)", "cells_in_the_ending": 1, "outer_planes_before_relaxing": "S, Hf at 1.4 Å, S at 2.9 Å", "on_the_relaxed_bare_face": "each element's outermost atom lies at a depth of 0.0 Å for S and 1.4 Å for Hf", "hse06_gap_eV": 1.85, "r2scan_rvv10_gap_without_spin_orbit_coupling_eV": 1.33, "spin_orbit_coupling_included": true, "bare_ionisation_energy_eV": 6.81, "bare_electron_affinity_eV": 4.96}, "film": {"formula": "NbGa3", "space_group": "I4/mmm", "lattice_lengths_A": [3.779, 3.779, 8.69], "face": "(001)", "cells_in_the_ending": 1, "outer_planes_before_relaxing": "NbGa, Ga₂ at 2.2 Å", "on_the_relaxed_bare_face": "each element's outermost atom lies at a depth of 0.0 Å for Ga and 0.5 Å for Nb", "note": "The lattice lengths are the unstrained crystal's, and the bare levels the strained film's.", "bare_work_function_eV": 4.45}, "fit": "5 cells of NbGa₃(001) on 6 of HfS₂(0001), with [100] along [11-20], in 68.5 Å² and 132 atoms; the film is strained by −0.2% and −4.0% in the plane and +1.1% along its normal", "values": {"electron_barrier_eV": 0.21, "hole_barrier_eV": 1.64, "work_of_separation_J_per_m2": 0.62, "shortest_distance_across_A": 2.51, "interface_dipole_eV": -0.72}, "standard_errors": {"electron_barrier_eV": 0.2, "hole_barrier_eV": 0.2, "interface_dipole_eV": 0.2}, "definitions": {"electron_barrier_eV": "The substrate's conduction edge less the Fermi level.", "hole_barrier_eV": "The Fermi level less the substrate's valence edge.", "work_of_separation_J_per_m2": "The energy to part the interface into two relaxed slabs, with the film still strained.", "shortest_distance_across_A": "The shortest distance between an atom of the substrate and one of the film.", "interface_dipole_eV": "How far joining raises the film's levels against the substrate's, from where a common vacuum level puts them.", "standard_errors": "Rough allowances for tied endings, a field in a slab, charge in r²SCAN's bands or a semimetal's gap on the k-mesh. They aren't statistical, and leave out the method's own error."}, "search": ["the learned potential PET-MAD, with D3's dispersion, relaxed 32 placings of 2 pairs of endings, and has a work of separation of 1.10 J/m² for this one", "HfS₂ ends, before relaxing and in one cell of its face, in S, Hf at 1.4 Å, S at 2.9 Å", "NbGa₃ ends, before relaxing and in one cell of its face, in NbGa, Ga₂ at 2.2 Å"], "other_endings": ["in the same DFT with NbGa₃ ending in Ga₂, NbGa at 2.2 Å, which ranks 0.27 J/m² behind: electron barrier 0.29 eV, hole barrier 1.55 eV, dipole −0.69 eV and work of separation 0.40 J/m², with a bare work function of 4.56 eV for NbGa₃ and Ga–S nearest across (its joined cell's furthest atom, of Ga, moved 0.24 Å)"], "bonding": "shortest distance across 2.51 Å (Nb–S, the film's atom first); contacts within 1.17 times their covalent radii and 0.7 Å of both atoms' shortest: Nb–S 5.8 per nm² at 2.51–2.71 Å, Ga–S 1.5 per nm² at 2.58 Å, Ga–Hf 2.9 per nm² at 3.33 Å", "structure": {"cell_A": [[3.63, 0.0, 0.0], [0.0, 18.861, 0.0], [0.0, 0.0, 48.0]], "symbols": "S Hf S S Hf S S Hf S S Hf S S Hf S S Hf S S Hf S S Hf S S Hf S S Hf S S Hf S S Hf S S Hf S S Hf S S Hf S S Hf S S Hf S S Hf S S Hf S S Hf S S Hf S S Hf S S Hf S S Hf S Ga Ga Nb Ga Ga Ga Nb Ga Ga Ga Nb Ga Ga Ga Nb Ga Ga Ga Nb Ga Ga Ga Nb Ga Ga Ga Nb Ga Ga Ga Nb Ga Ga Ga Nb Ga Ga Ga Nb Ga Ga Ga Nb Ga Ga Ga Nb Ga Ga Ga Nb Ga Ga Ga Nb Ga Ga Ga Nb Ga", "substrate_atoms": 72, "positions_from_the_learned_potential_A": [[1.81, 1.04, 6.86], [3.62, 18.85, 8.29], [3.63, 2.09, 9.73], [1.81, 1.05, 12.74], [0.0, 0.0, 14.17], [-0.0, 2.1, 15.61], [1.81, 1.05, 18.62], [0.0, 0.0, 20.06], [-0.0, 2.1, 21.5], [1.8, 0.82, 25.39], [3.62, 0.03, 27.05], [3.62, 2.5, 27.7], [3.63, 4.18, 6.86], [1.81, 3.13, 8.29], [1.81, 5.23, 9.73], [3.63, 4.19, 12.74], [1.81, 3.14, 14.17], [1.81, 5.24, 15.61], [3.63, 4.19, 18.62], [1.81, 3.14, 20.06], [1.81, 5.24, 21.5], [3.62, 4.28, 24.77], [1.8, 3.18, 26.07], [1.8, 5.42, 27.77], [1.81, 7.33, 6.86], [3.62, 6.27, 8.29], [3.63, 8.38, 9.73], [1.81, 7.33, 12.74], [-0.0, 6.29, 14.17], [-0.0, 8.38, 15.61], [1.81, 7.33, 18.62], [-0.0, 6.29, 20.06], [-0.0, 8.38, 21.5], [1.8, 7.13, 24.62], [3.62, 6.45, 26.24], [3.62, 8.75, 27.36], [3.63, 10.47, 6.86], [1.81, 9.42, 8.29], [1.81, 11.52, 9.73], [3.63, 10.48, 12.74], [1.81, 9.43, 14.17], [1.81, 11.53, 15.61], [3.63, 10.48, 18.62], [1.81, 9.43, 20.06], [1.81, 11.53, 21.5], [3.62, 10.35, 24.12], [1.81, 9.43, 25.58], [1.81, 11.52, 26.88], [1.81, 13.61, 6.86], [3.62, 12.56, 8.29], [3.63, 14.66, 9.73], [1.81, 13.62, 12.74], [-0.0, 12.57, 14.17], [-0.0, 14.67, 15.61], [1.81, 13.62, 18.62], [-0.0, 12.57, 20.06], [-0.0, 14.67, 21.5], [1.8, 13.77, 24.21], [3.62, 12.49, 25.42], [3.62, 14.19, 27.39], [3.63, 16.76, 6.86], [1.81, 15.7, 8.29], [1.81, 17.81, 9.73], [3.63, 16.77, 12.74], [1.81, 15.72, 14.17], [1.81, 17.81, 15.61], [3.63, 16.77, 18.62], [1.81, 15.72, 20.06], [1.81, 17.81, 21.5], [3.62, 16.94, 25.13], [1.8, 15.48, 25.98], [1.8, 17.12, 27.99], [1.79, 13.3, 40.86], [3.61, 15.19, 41.14], [3.61, 13.3, 38.61], [1.8, 15.19, 38.83], [3.61, 15.19, 36.5], [1.79, 13.3, 36.49], [1.8, 15.18, 34.3], [3.61, 13.29, 34.24], [1.8, 13.28, 32.06], [3.61, 15.19, 32.09], [3.62, 17.19, 29.95], [1.8, 15.22, 29.76], [1.79, 9.53, 40.86], [3.61, 11.42, 41.14], [3.61, 9.53, 38.61], [1.8, 11.41, 38.83], [3.61, 11.42, 36.5], [1.79, 9.53, 36.49], [1.8, 11.41, 34.27], [3.61, 9.53, 34.24], [1.8, 9.55, 32.04], [3.61, 11.42, 31.99], [3.62, 13.38, 29.96], [1.8, 11.43, 29.38], [1.79, 5.76, 40.86], [3.61, 7.65, 41.14], [3.61, 5.76, 38.61], [1.8, 7.64, 38.83], [3.61, 7.64, 36.5], [1.79, 5.76, 36.49], [1.8, 7.65, 34.27], [3.61, 5.77, 34.29], [1.8, 5.77, 32.1], [3.61, 7.65, 32.04], [3.62, 9.48, 29.93], [1.8, 7.64, 29.71], [1.79, 1.99, 40.86], [3.61, 3.87, 41.14], [3.61, 1.98, 38.61], [1.8, 3.87, 38.83], [3.61, 3.87, 36.5], [1.79, 1.99, 36.49], [1.8, 3.89, 34.31], [3.61, 1.99, 34.32], [1.8, 1.96, 32.17], [3.61, 3.88, 32.13], [3.62, 5.71, 29.89], [1.8, 3.77, 29.85], [1.79, 17.08, 40.86], [3.61, 0.1, 41.14], [3.61, 17.07, 38.61], [1.8, 0.1, 38.83], [3.61, 0.1, 36.5], [1.79, 17.08, 36.49], [1.8, 0.09, 34.31], [3.61, 17.06, 34.3], [1.8, 17.1, 32.14], [3.61, 0.08, 32.12], [3.62, 1.96, 30.1], [1.8, 0.22, 29.64]], "relaxed_positions_A": [[1.81, 1.04, 6.86], [3.62, 18.85, 8.29], [3.63, 2.09, 9.73], [1.81, 1.05, 12.74], [0.0, 0.0, 14.17], [0.0, 2.1, 15.61], [1.81, 1.05, 18.62], [0.0, 0.0, 20.06], [0.0, 2.1, 21.5], [1.81, 0.75, 25.63], [3.62, 0.09, 27.32], [3.62, 2.55, 27.85], [3.63, 4.18, 6.86], [1.81, 3.13, 8.29], [1.81, 5.23, 9.73], [3.63, 4.19, 12.74], [1.81, 3.14, 14.17], [1.81, 5.24, 15.61], [3.63, 4.19, 18.62], [1.81, 3.14, 20.06], [1.81, 5.24, 21.5], [3.62, 4.05, 24.65], [1.81, 3.17, 26.14], [1.81, 5.4, 27.45], [1.81, 7.33, 6.86], [3.62, 6.27, 8.29], [3.63, 8.38, 9.73], [1.81, 7.33, 12.74], [0.0, 6.29, 14.17], [0.0, 8.38, 15.61], [1.81, 7.33, 18.62], [0.0, 6.29, 20.06], [0.0, 8.38, 21.5], [1.81, 7.21, 24.41], [3.62, 6.34, 25.93], [3.62, 8.5, 27.29], [3.63, 10.47, 6.86], [1.81, 9.42, 8.29], [1.81, 11.52, 9.73], [3.63, 10.48, 12.74], [1.81, 9.43, 14.17], [1.81, 11.53, 15.61], [3.63, 10.48, 18.62], [1.81, 9.43, 20.06], [1.81, 11.53, 21.5], [3.62, 10.44, 24.26], [1.81, 9.39, 25.68], [1.81, 11.39, 27.17], [1.81, 13.61, 6.86], [3.62, 12.56, 8.29], [3.63, 14.66, 9.73], [1.81, 13.62, 12.74], [0.0, 12.57, 14.17], [0.0, 14.67, 15.61], [1.81, 13.62, 18.62], [0.0, 12.57, 20.06], [0.0, 14.67, 21.5], [1.81, 13.75, 24.55], [3.62, 12.45, 25.78], [3.62, 14.18, 27.7], [3.63, 16.76, 6.86], [1.81, 15.7, 8.29], [1.81, 17.81, 9.73], [3.63, 16.77, 12.74], [1.81, 15.72, 14.17], [1.81, 17.81, 15.61], [3.63, 16.77, 18.62], [1.81, 15.72, 20.06], [1.81, 17.81, 21.5], [3.62, 16.9, 25.49], [1.81, 15.45, 26.35], [1.81, 17.24, 28.34], [1.8, 13.51, 41.3], [3.62, 15.4, 41.58], [3.62, 13.51, 39.04], [1.81, 15.39, 39.27], [3.62, 15.39, 36.94], [1.8, 13.51, 36.92], [1.8, 15.39, 34.69], [3.62, 13.5, 34.67], [1.8, 13.45, 32.45], [3.62, 15.36, 32.48], [3.62, 17.34, 30.27], [1.81, 15.34, 30.22], [1.8, 9.74, 41.3], [3.62, 11.62, 41.58], [3.62, 9.73, 39.04], [1.81, 11.62, 39.27], [3.62, 11.62, 36.94], [1.8, 9.74, 36.92], [1.8, 11.63, 34.7], [3.62, 9.75, 34.64], [1.8, 9.73, 32.44], [3.62, 11.6, 32.39], [3.62, 13.49, 30.32], [1.81, 11.59, 29.75], [1.8, 5.96, 41.3], [3.62, 7.85, 41.58], [3.62, 5.96, 39.04], [1.81, 7.85, 39.27], [3.62, 7.85, 36.94], [1.8, 5.96, 36.92], [1.8, 7.87, 34.74], [3.62, 5.97, 34.69], [1.8, 5.99, 32.53], [3.62, 7.86, 32.47], [3.62, 9.69, 30.33], [1.8, 7.83, 30.01], [1.8, 2.19, 41.3], [3.62, 4.08, 41.58], [3.62, 2.19, 39.04], [1.81, 4.07, 39.27], [3.62, 4.08, 36.94], [1.8, 2.19, 36.92], [1.8, 4.07, 34.74], [3.62, 2.19, 34.68], [1.8, 2.23, 32.48], [3.62, 4.1, 32.49], [3.62, 5.98, 30.48], [1.8, 4.13, 30.04], [1.8, 17.28, 41.3], [3.62, 0.31, 41.58], [3.62, 17.28, 39.04], [1.81, 0.3, 39.27], [3.62, 0.3, 36.94], [1.8, 17.28, 36.92], [1.8, 0.3, 34.68], [3.62, 17.28, 34.72], [1.81, 17.28, 32.52], [3.62, 0.31, 32.44], [3.62, 2.25, 30.34], [1.81, 0.43, 30.09]], "largest_force_eV_per_A": 0.076}, "notes_on_the_results": {"warnings": ["The Fermi level has reached r²SCAN's own conduction band, whose carriers hold it back, so the barriers are less sure. The edges are read just behind the relaxed atoms.", "The joined cell has rearranged, moving an atom of Hf in HfS₂ by 1.4 Å, and another search could end elsewhere."]}, "run_times": ["structure search with the learned potential PET-MAD and D3 (132 atoms): 168 s on 16 vCPUs (Intel Xeon).", "r²SCAN+rVV10 potentials and edges of a bulk crystal in our DFT code (3 atoms): 5 s on 16 vCPUs (AMD EPYC).", "HSE06 band edges of a bulk crystal in our DFT code (3 atoms): 8 s on 16 vCPUs (AMD EPYC).", "r²SCAN+rVV10 relaxation of a slab in our DFT code, 5 runs (60 to 132 atoms): 40 to 3,457 s each on 16 vCPUs (AMD EPYC, Intel Xeon).", "r²SCAN+rVV10 single point of a slab in our DFT code, 2 runs (132 atoms): 200 to 312 s each on 60 vCPUs (AMD EPYC, Intel Xeon).", "r²SCAN+rVV10 single point of a slab in our DFT code, 3 runs (60 to 72 atoms): 56 to 97 s each on 16 vCPUs (AMD EPYC, Intel Xeon)."]}